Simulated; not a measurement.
{"property": "how strain changes a point defect's energies", "host": "quartz-type GeO2", "formula": "GeO2", "defect": "an interstitial H paired with an interstitial H", "symbol": "H_i–H_i", "method": "Plane-wave PAW DFT, in a supercell of 126 sites with one k-point away from Γ, Gaussian smearing of 0.01 eV and no symmetry, at 0 K and without vibrations, dispersion or spin–orbit coupling. Each charge starts from its own lowest site, structure and spin, which a search of many sites, rebonded shapes and random moves had found in r²SCAN and HSE06, without strain and with an older build. HSE06 relaxed the atoms to 0.005 eV/Å without strain, and to 0.01 at each strain of the series. DD-r²SCAN and r²SCAN each moved the atoms again, without strain. Each method has its own lattice and elastic constants, and its cutoff's middle is 510 eV in HSE06, 570 eV in DD-r²SCAN and 570 eV in r²SCAN. DD-r²SCAN is a dielectric-dependent global hybrid on r²SCAN, whose 33.9% of exact exchange is the inverse of r²SCAN's optical permittivity. Each relaxed cell was searched for lower electronic states. A strained one starts from the unstrained structure and magnetic order, so another form may come lower under strain. Dipoles come from the stress less the perfect supercell's, averaged over the defect's own symmetry. Charged formation energies have Kumagai and Oba's correction, with r²SCAN's static permittivity and its slope in the strain. Their dipoles take the band edge's own slope, in place of the program's estimated offset.", "known_error": "Against measurements, and as a share of their mean size, HSE06 missed the volumes of 12 dopants in Si, Ge, GaAs and diamond by 20% on average, the pressure shifts of 16 levels in Si, Ge, GaAs and InP by 19%, and the traceless dipoles of 6 defects in Si and diamond by 26%, with every clear sign right. Most of those levels' shifts are largely the band's own. No other host was checked, and so no oxide or nitride.", "definitions": "Strain and stress are positive in tension. The conventional cell's a lies along x and its b in the plane of x and y, and tensors are listed as xx, yy, zz, yz, xz and xy. The elastic dipole is minus the formation energy's slope in the strain, with the atoms' chemical potentials fixed. The relaxation volume is that energy's slope in the pressure, where 1 Å³ is 6.24 meV/GPa. It's the crystal's change of volume at a fixed number of sites. An atom's listed neighbours are only its nearest, and may leave out bonds that are over about a tenth longer. A charged defect's values depend on where its electrons go, and have the Fermi level tied to the valence band's top unless they name the conduction band. Where a strain splits either edge, dipoles and slopes take its mean, while the series takes the highest valence state and the lowest conduction one. Under biaxial strain the crystal is a film on the named plane with a free face, and under uniaxial stress a bar along the named direction with free sides, both by linear elasticity. Slopes are for the printed orientation under each equivalent plane or direction. The series takes at each sign the one that lowers the energy most, as if the defect could turn. Each charge is oriented and turned by itself, so the difference of two charges' printed slopes needn't be a level's. The values hold only for the printed form and its copies under the host's symmetry. Any form on an unlike site or along an unlike bond wasn't strained, though it can lie close in energy and have slopes of the other sign.", "notes": ["At the charge +2: In the search this pair lay above its separated parts at every Fermi level, so it isn't bound, and would last only while they can't move.", "In HSE06 an atom of the charge +2 moved 1.2 Å from the structure that the search had found."], "host_crystal": {"space_group": "P3_121", "a_b_c_Å": {"HSE06": [5.066, 5.066, 5.698], "DD-r²SCAN": [4.996, 4.996, 5.633], "r²SCAN": [4.987, 4.987, 5.675]}, "volume_per_atom_Å3": {"HSE06": 14.07, "DD-r²SCAN": 13.53, "r²SCAN": 13.58}, "bulk_modulus_GPa": {"HSE06": 37, "DD-r²SCAN": 39, "r²SCAN": 40}, "elastic_constants_in_HSE06_GPa": {"C11": 62, "C12": 19, "C13": 22, "C14": -3, "C24": 3, "C33": 99, "C44": 37, "C56": -3, "C66": 22}, "band_gap_eV": {"HSE06": 5.51, "DD-r²SCAN": 7.84, "r²SCAN": 4.22}, "gap_under_pressure_meV_per_GPa": {"HSE06": 56.0, "DD-r²SCAN": 51.3, "r²SCAN": 41.7}, "dipole_to_add_per_unit_charge_for_the_conduction_band_in_HSE06_eV": [2.2, 2.2, 1.5, 0.0, 0.0, 0.0]}, "states": [{"charge": 2, "net_spin_μB": 0, "structure_in_HSE06": {"point_group_within_0.1_Å": "2", "in_words": "One H lies between the sites, with 1 O at 0.98 Å. A second has the same distances. The host's other largest moves are O by 0.35 Å and O by 0.35 Å.", "nearest_atoms_Å": ["H 0.06 -0.02 1.86", "H 0.04 -0.04 -1.92", "O 0.05 0.95 1.69", "O 0.88 0.44 -1.75"]}, "Bader_charges_and_volumes_in_HSE06": "H +0.66 e and 2.0 Å³; H +0.66 e and 2.0 Å³; the perfect host's Ge +2.60 e and 7.5 Å³; the perfect host's O -1.30 e and 17.3 Å³", "elastic_dipole_eV": {"HSE06": [-0.7, -2.5, 2.5, 0.8, -1.4, -1.5], "DD-r²SCAN": [-0.9, -2.7, 3.2, 1.0, -1.7, -1.5], "r²SCAN": [-0.8, -2.7, 3.4, 0.9, -1.5, -1.7]}, "relaxation_volume_Å3": {"HSE06": -3.4, "DD-r²SCAN": -3.6, "r²SCAN": -3.4}, "relaxation_volume_with_the_Fermi_level_at_the_conduction_band_Å3": {"HSE06": 14.5, "DD-r²SCAN": 12.8, "r²SCAN": 9.9}, "slopes_of_the_formation_energy": {"meV_per_%_of_biaxial_strain": {"(0 0 1)": {"HSE06": 43, "DD-r²SCAN": 49, "r²SCAN": 50}}, "meV_per_%_of_strain_under_uniaxial_stress": {"[1 0 0], [0 1 0]": {"HSE06": 4, "DD-r²SCAN": 5, "r²SCAN": 4}, "[1 1 0]": {"HSE06": 40, "DD-r²SCAN": 43, "r²SCAN": 43}}}}, {"charge": 0, "net_spin_μB": 0, "structure_in_HSE06": {"point_group_within_0.1_Å": "2", "in_words": "One H lies between the sites, with 1 H at 0.74 Å, 2 O at 2.19 Å and 1 O at 2.58 Å. One H lies between the sites, with 1 H at 0.74 Å, 2 O at 2.18 Å and 1 Ge at 2.59 Å.", "nearest_atoms_Å": ["H 0.20 -0.27 -0.01", "H -0.16 0.37 0.01", "O -1.25 1.33 -1.63", "O 2.33 -0.08 0.44", "O -1.03 -2.02 -0.43", "O -0.44 1.80 1.63", "Ge 2.27 0.99 -0.94"]}, "Bader_charges_and_volumes_in_HSE06": "H -0.02 e and 4.7 Å³; H +0.01 e and 5.1 Å³", "elastic_dipole_eV": {"HSE06": [4.0, 3.5, 2.9, 0.0, -0.1, 0.4], "DD-r²SCAN": [4.7, 3.9, 3.3, 0.0, 0.0, 0.6], "r²SCAN": [5.0, 4.0, 3.4, 0.1, 0.2, 0.9]}, "relaxation_volume_Å3": {"HSE06": 15.4, "DD-r²SCAN": 17.2, "r²SCAN": 17.3}, "slopes_of_the_formation_energy": {"meV_per_%_of_biaxial_strain": {"(0 0 1)": {"HSE06": -62, "DD-r²SCAN": -73, "r²SCAN": -75}}, "meV_per_%_of_strain_under_uniaxial_stress": {"[1 0 0], [1 1 0]": {"HSE06": -26, "DD-r²SCAN": -31, "r²SCAN": -32}, "[0 1 0]": {"HSE06": -17, "DD-r²SCAN": -18, "r²SCAN": -12}}}}], "levels": [{"transition": "(+2/0)", "above_the_valence_band_eV": {"HSE06": 3.54, "DD-r²SCAN": 4.74, "r²SCAN": 2.65}, "growth_of_its_distance_from_the_valence_band_meV_per_GPa": {"HSE06": 59, "DD-r²SCAN": 65, "r²SCAN": 65}, "growth_of_its_distance_from_the_conduction_band_meV_per_GPa": {"HSE06": -3, "DD-r²SCAN": -14, "r²SCAN": -23}}], "agreement_of_the_methods": "Each of the defect's volumes and slopes has 3 methods. Of the 10 that aren't close to zero, they agree on every sign, and their range is a median 15% of the largest size. They agree on the order of the charges' volumes.", "series_in_HSE06": {"hydrostatic_pressure": {"volume_change_%": [-1.5, 0.0, 1.5], "pressure_GPa": [0.57, 0.0, -0.55], "band_gap_eV": [5.543, 5.513, 5.48], "charge_+2": {"change_in_formation_energy_meV": [-10, 0, 9], "the_same_at_the_conduction_band_meV": [50, 0, -57], "mean_distance_from_H_to_its_1_nearest_O_Å": [0.984, 0.982, 0.981]}, "charge_0": {"change_in_formation_energy_meV": [56, 0, -53], "mean_distance_from_H_to_its_1_nearest_H_Å": [0.737, 0.738, 0.738]}, "(+2/0)_above_the_valence_band_eV": [3.572, 3.54, 3.509]}, "biaxial_strain_on_(0 0 1)": {"strain_%": [-2.0, -1.0, 0.0, 1.0, 2.0], "stress_GPa": [-1.51, -0.73, 0.0, 0.7, 1.36], "volume_change_per_unit_strain": 1.55, "band_gap_eV": [5.557, 5.546, 5.513, 5.474, 5.432], "rise_of_the_valence_top_beyond_its_mean_slope_meV": [26, 3, 0, 0, 0], "charge_+2": {"change_in_formation_energy_meV": [-45, -39, 0, 37, 68], "the_same_at_the_conduction_band_meV": [43, 27, 0, -41, -95], "mean_distance_from_H_to_its_1_nearest_O_Å": [0.986, 0.984, 0.982, 0.98, 0.979]}, "charge_0": {"change_in_formation_energy_meV": [136, 65, 0, -60, -115], "mean_distance_from_H_to_its_1_nearest_H_Å": [0.737, 0.737, 0.738, 0.738, 0.739]}, "(+2/0)_above_the_valence_band_eV": [3.63, 3.592, 3.54, 3.491, 3.448]}, "uniaxial_stress_along_[1 0 0]_unless_another_is_named": {"strain_%": [-1.0, 0.0, 1.0], "stress_GPa": [-0.52, 0.0, 0.54], "volume_change_per_unit_strain": 0.58, "band_gap_eV": [5.525, 5.513, 5.498], "charge_+2": {"direction": ["[1 1 0]", null, "[1 0 0]"], "change_in_formation_energy_meV": [-39, 0, 2], "the_same_at_the_conduction_band_meV": [-15, 0, -28], "mean_distance_from_H_to_its_1_nearest_O_Å": [0.984, 0.982, 0.982]}, "charge_0": {"direction": ["[0 1 0]", null, "[1 0 0]"], "change_in_formation_energy_meV": [16, 0, -25], "mean_distance_from_H_to_its_1_nearest_H_Å": [0.737, 0.738, 0.738]}, "(+2/0)_above_the_valence_band_eV": [3.567, 3.54, 3.526]}}, "run_times": ["HSE06 relaxation and search for lower states of the perfect supercell, in the DFT code (126 atoms): 28 s on one H200.", "HSE06 relaxation and search for lower states, in the DFT code, 2 runs (128 atoms): 27 to 34 s each on one H200.", "HSE06 relaxations and searches for lower states under strain of the perfect supercell, in the DFT code, 5 runs (126 atoms): 38 to 70 s each on one H200.", "HSE06 relaxations and searches for lower states under strain, in the DFT code, 2 runs (128 atoms): 177 to 193 s each on one H200.", "DD-r²SCAN relaxation and search for lower states of the perfect supercell, in the DFT code (126 atoms): 34 s on one H200.", "DD-r²SCAN relaxation and search for lower states, in the DFT code, 2 runs (128 atoms): 35 to 44 s each on one H200.", "r²SCAN relaxation and search for lower states of the perfect supercell, in the DFT code (126 atoms): 163 s on 8 vCPUs (AMD EPYC).", "r²SCAN relaxation and search for lower states, in the DFT code, 2 runs (128 atoms): 149 to 160 s each on 8 vCPUs (AMD EPYC)."]}